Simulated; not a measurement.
{"material": "P-3m1 CaCd₂As₂(0001) on Pnma MgB₄(100)", "family": "junctions of semiconductors and insulators", "design": {"substrate": "MgB4", "film": "CaCd2As2", "fit": 1}, "method": "One abrupt interface between two stoichiometric slabs in vacuum, at 0 K, with the film strained to the substrate. Indices are on the axes of each space group's standard setting. Each crystal was relaxed beforehand in r²SCAN+rVV10 in VASP. The learned potential PET-MAD ranked its faces and endings, and with D3 chose the arrangement, and but for magnetic metals and some other magnets set the film's thinning and inner displacements and each slab's far face, which DFT holds as they are. r²SCAN+rVV10 in our DFT code (PAW, 480 eV, dipole correction) relaxed up to 6 Å on each side of the interface, and the same atoms of each slab alone, for up to three pairs of endings. The values are those of the pair with the highest work of separation less the cost of its two cuts, which is the potential's less what the bare slabs gain in DFT. Band edges are those of the unstrained bulk crystals in HSE06, plus any spin–orbit shift, lined up by the atoms' potentials in each slab's middle, and followed to the interface along any field there. The spin–orbit shifts of CaCd₂As₂ are from r²SCAN in VASP. A bare slab's levels follow its field only until a band edge reaches the Fermi level, but the dipole follows it all the way, as the joined cell's levels do.", "check_against_measurements": {"summary": "The valence offsets were compared with published measurements on 103 pairs, whatever face was measured, and the conduction offsets on 40, many of them derived from measured gaps. They were 0.91 and 0.93 eV off (root mean square). Half of the valence offsets were within 0.38 eV, but 19 missed by over 1 eV, and the worst by 3.9 eV. Sorted afterwards, those with a face that is said to be made neutral by a partly filled plane, or with a warning of a field, did no better than predicting no change, and those with a gap of over 6 eV were about 1.2 eV off. The work and the dipole are unchecked. About a fifth of the library was added after this comparison: most of its magnets, ordered alloys and semimetals, every crystal of over 24 atoms, and those with Pr, Nd or a noble gas.", "properties": {"valence offset": {"bar": "missed, with a mean error in a change of 0.92 eV, against a bar of 0.35 and 1.76 for predicting no change", "least_change_taken_as_resolved": "0.95 eV"}, "conduction offset": {"bar": "missed, with a mean error in a change of 0.70 eV, against a bar of 0.35 and 1.42 for predicting no change", "least_change_taken_as_resolved": "0.95 eV"}}}, "warnings": ["Nothing tests how far the two crystals would react in time, or whether this interface could be grown. Other faces, endings or oxygen contents can give very different values."], "caution": "Some of these results are doubtful; see the notes after them.", "substrate": {"formula": "MgB4", "space_group": "Pnma", "lattice_lengths_A": [5.467, 4.377, 7.393], "face": "(100)", "cells_in_the_ending": 1, "outer_planes_before_relaxing": "MgB, B₂ at 0.5 Å, B at 1.0 Å, B at 1.3 Å", "on_the_relaxed_bare_face": "each element's outermost atom lies at a depth of 0.0 Å for B and 0.0 Å for Mg", "hse06_gap_eV": 0.66, "r2scan_rvv10_gap_without_spin_orbit_coupling_eV": 0.44, "spin_orbit_coupling_included": false, "bare_ionisation_energy_eV": null, "bare_electron_affinity_eV": null}, "film": {"formula": "CaCd2As2", "space_group": "P-3m1", "lattice_lengths_A": [4.398, 4.398, 7.155], "face": "(0001)", "cells_in_the_ending": 1, "outer_planes_before_relaxing": "Cd, As at 0.9 Å, Ca at 2.6 Å", "on_the_relaxed_bare_face": "each element's outermost atom lies at a depth of 0.0 Å for Cd, 0.6 Å for As and 2.4 Å for Ca", "note": "The lattice lengths are the unstrained crystal's, and the bare levels the strained film's.", "hse06_gap_eV": 0.91, "r2scan_rvv10_gap_without_spin_orbit_coupling_eV": 0.77, "spin_orbit_coupling_included": true, "bare_ionisation_energy_eV": 4.08, "bare_electron_affinity_eV": 3.17}, "fit": "2 cells of CaCd₂As₂(0001) on 1 of MgB₄(100), with [11-20] along [010], in 32.4 Å² and 120 atoms; the film is strained by −0.5% and −2.9% in the plane and +1.3% along its normal", "values": {"valence_offset_eV": -0.86, "conduction_offset_eV": -0.62, "work_of_separation_J_per_m2": 1.15, "shortest_distance_across_A": 2.63, "interface_dipole_eV": 0.26, "alignment": "staggered (type II), with the lower conduction edge in CaCd₂As₂ and the higher valence edge in MgB₄"}, "standard_errors": {"valence_offset_eV": 0.2, "conduction_offset_eV": 0.2, "interface_dipole_eV": 0.2}, "definitions": {"valence_offset_eV": "The film's valence edge less the substrate's.", "conduction_offset_eV": "The film's conduction edge less the substrate's.", "work_of_separation_J_per_m2": "The energy to part the interface into two relaxed slabs, with the film still strained.", "shortest_distance_across_A": "The shortest distance between an atom of the substrate and one of the film.", "interface_dipole_eV": "How far joining raises the film's levels against the substrate's, from where a common vacuum level puts them.", "standard_errors": "Rough allowances for tied endings, a field in a slab, charge in r²SCAN's bands or a semimetal's gap on the k-mesh. They aren't statistical, and leave out the method's own error."}, "search": ["the learned potential PET-MAD, with D3's dispersion, relaxed 32 placings, and has a work of separation of 1.22 J/m² for this one", "MgB₄ ends, before relaxing and in one cell of its face, in MgB, B₂ at 0.5 Å, B at 1.0 Å, B at 1.3 Å", "CaCd₂As₂ ends, before relaxing and in one cell of its face, in Cd, As at 0.9 Å, Ca at 2.6 Å"], "other_endings": [], "bonding": "shortest distance across 2.63 Å (Cd–B, the film's atom first); contacts within 1.17 times their covalent radii and 0.7 Å of both atoms' shortest: Cd–B 6.2 per nm² at 2.63–2.67 Å, As–Mg 3.1 per nm² at 2.77 Å, Cd–Mg 15.5 per nm² at 3.09–3.26 Å", "structure": {"cell_A": [[4.377, 0.0, 0.0], [0.0, 7.393, 0.0], [0.0, 0.0, 64.0]], "symbols": "Mg B B B B B B B B Mg Mg B B B B B B B B Mg Mg B B B B B B B B Mg Mg B B B B B B B B Mg Mg B B B B B B B B Mg Mg B B B B B B B B Mg Mg B B B B B B B B Mg Mg B B B B B B B B Mg Cd As Ca As Cd Cd As Ca As Cd Cd As Ca As Cd Cd As Ca As Cd Cd As Ca As Cd Cd As Ca As Cd Cd As Ca As Cd Cd As Ca As Cd", "substrate_atoms": 80, "positions_from_the_learned_potential_A": [[1.1, 6.39, 7.41], [1.09, 2.84, 7.41], [0.28, 4.25, 7.44], [1.9, 4.25, 7.44], [1.09, 1.24, 7.9], [3.28, 5.04, 7.88], [4.12, 0.55, 8.66], [2.45, 0.55, 8.66], [3.28, 6.38, 8.95], [3.28, 2.72, 8.63], [1.1, 4.65, 9.71], [1.09, 1.08, 9.73], [0.25, 6.91, 10.04], [1.93, 6.91, 10.03], [1.09, 2.53, 10.6], [3.28, 6.22, 10.81], [4.12, 3.22, 11.32], [2.45, 3.23, 11.32], [3.28, 4.79, 11.78], [3.28, 1.03, 11.82], [1.09, 6.37, 12.31], [1.09, 2.6, 12.35], [0.25, 4.16, 12.79], [1.93, 4.16, 12.79], [1.09, 1.13, 13.27], [3.28, 4.82, 13.59], [4.12, 0.46, 14.07], [2.44, 0.46, 14.07], [3.28, 6.3, 14.51], [3.28, 2.67, 14.55], [1.09, 4.72, 15.04], [1.09, 1.09, 15.08], [0.25, 6.93, 15.53], [1.93, 6.93, 15.53], [1.09, 2.57, 16.0], [3.28, 6.27, 16.33], [4.12, 3.23, 16.8], [2.44, 3.23, 16.8], [3.28, 4.79, 17.25], [3.28, 1.03, 17.29], [1.09, 6.37, 17.78], [1.09, 2.6, 17.82], [0.25, 4.16, 18.26], [1.93, 4.16, 18.26], [1.09, 1.13, 18.74], [3.28, 4.82, 19.06], [4.12, 0.46, 19.54], [2.44, 0.46, 19.54], [3.28, 6.3, 19.98], [3.28, 2.67, 20.02], [1.09, 4.72, 20.51], [1.09, 1.09, 20.55], [0.25, 6.93, 21.0], [1.93, 6.93, 21.0], [1.09, 2.57, 21.47], [3.28, 6.27, 21.79], [4.12, 3.23, 22.27], [2.44, 3.23, 22.27], [3.28, 4.79, 22.71], [3.28, 1.03, 22.76], [1.1, 6.38, 23.34], [1.09, 2.63, 23.32], [0.26, 4.18, 23.75], [1.93, 4.18, 23.75], [1.09, 1.18, 24.27], [3.28, 4.87, 24.48], [4.12, 0.48, 25.03], [2.44, 0.48, 25.03], [3.28, 6.32, 25.37], [3.28, 2.7, 25.34], [1.09, 4.7, 26.34], [1.09, 1.03, 26.12], [0.26, 6.89, 26.44], [1.93, 6.89, 26.44], [1.09, 2.4, 27.17], [3.28, 6.21, 27.2], [4.09, 3.2, 27.55], [2.48, 3.2, 27.55], [3.28, 4.6, 27.63], [3.3, 1.02, 27.97], [1.11, 4.81, 56.59], [3.3, 6.01, 55.97], [3.3, 3.55, 54.15], [1.11, 4.78, 52.45], [3.3, 5.99, 51.51], [1.11, 4.8, 49.6], [3.3, 6.01, 48.64], [3.3, 3.55, 46.93], [1.11, 4.78, 45.22], [3.3, 5.99, 44.26], [1.11, 4.8, 42.35], [3.3, 6.01, 41.39], [3.3, 3.55, 39.68], [1.11, 4.78, 37.98], [3.3, 5.99, 37.01], [1.11, 4.8, 35.11], [3.29, 6.01, 34.19], [3.29, 3.54, 32.46], [1.1, 4.79, 30.88], [3.29, 5.88, 29.85], [3.3, 1.11, 56.59], [1.11, 2.32, 55.97], [1.11, 7.25, 54.15], [3.3, 1.09, 52.45], [1.11, 2.29, 51.51], [3.3, 1.1, 49.6], [1.11, 2.31, 48.64], [1.11, 7.24, 46.93], [3.3, 1.08, 45.22], [1.11, 2.29, 44.26], [3.3, 1.1, 42.35], [1.11, 2.31, 41.39], [1.11, 7.24, 39.68], [3.3, 1.08, 37.98], [1.11, 2.29, 37.01], [3.3, 1.1, 35.11], [1.11, 2.31, 34.18], [1.11, 7.24, 32.44], [3.29, 1.05, 30.65], [1.1, 2.4, 29.83]], "relaxed_positions_A": [[1.1, 6.39, 7.41], [1.09, 2.84, 7.41], [0.28, 4.25, 7.44], [1.9, 4.25, 7.44], [1.09, 1.24, 7.9], [3.28, 5.04, 7.88], [4.12, 0.55, 8.66], [2.45, 0.55, 8.66], [3.28, 6.38, 8.95], [3.28, 2.72, 8.63], [1.1, 4.65, 9.71], [1.09, 1.08, 9.73], [0.25, 6.91, 10.04], [1.93, 6.91, 10.03], [1.09, 2.53, 10.6], [3.28, 6.22, 10.81], [4.12, 3.22, 11.32], [2.45, 3.23, 11.32], [3.28, 4.79, 11.78], [3.28, 1.03, 11.82], [1.09, 6.37, 12.31], [1.09, 2.6, 12.35], [0.25, 4.16, 12.79], [1.93, 4.16, 12.79], [1.09, 1.13, 13.27], [3.28, 4.82, 13.59], [4.12, 0.46, 14.07], [2.44, 0.46, 14.07], [3.28, 6.3, 14.51], [3.28, 2.67, 14.55], [1.09, 4.72, 15.04], [1.09, 1.09, 15.08], [0.25, 6.93, 15.53], [1.93, 6.93, 15.53], [1.09, 2.57, 16.0], [3.28, 6.27, 16.33], [4.12, 3.23, 16.8], [2.44, 3.23, 16.8], [3.28, 4.79, 17.25], [3.28, 1.03, 17.29], [1.09, 6.37, 17.78], [1.09, 2.6, 17.82], [0.25, 4.16, 18.26], [1.93, 4.16, 18.26], [1.09, 1.13, 18.74], [3.28, 4.82, 19.06], [4.12, 0.46, 19.54], [2.44, 0.46, 19.54], [3.28, 6.3, 19.98], [3.28, 2.67, 20.02], [1.09, 4.72, 20.51], [1.09, 1.09, 20.55], [0.25, 6.93, 21.0], [1.93, 6.93, 21.0], [1.09, 2.57, 21.47], [3.28, 6.27, 21.79], [4.12, 3.23, 22.27], [2.44, 3.23, 22.27], [3.28, 4.79, 22.71], [3.28, 1.03, 22.76], [1.09, 6.33, 23.5], [1.09, 2.62, 23.31], [0.25, 4.18, 23.72], [1.93, 4.18, 23.72], [1.1, 1.18, 24.28], [3.28, 4.87, 24.47], [4.13, 0.49, 25.07], [2.44, 0.49, 25.07], [3.28, 6.29, 25.39], [3.28, 2.8, 25.39], [1.1, 5.04, 27.71], [1.1, 1.05, 26.12], [0.27, 6.86, 26.42], [1.93, 6.86, 26.42], [1.1, 2.39, 27.21], [3.28, 6.18, 27.22], [4.08, 3.14, 27.62], [2.49, 3.14, 27.62], [3.28, 4.55, 27.69], [3.29, 0.99, 27.97], [1.1, 4.85, 56.65], [3.29, 6.06, 56.04], [3.29, 3.6, 54.21], [1.1, 4.83, 52.51], [3.29, 6.04, 51.57], [1.1, 4.85, 49.67], [3.29, 6.06, 48.7], [3.29, 3.59, 46.99], [1.1, 4.83, 45.29], [3.29, 6.04, 44.32], [1.1, 4.85, 42.42], [3.29, 6.06, 41.46], [3.29, 3.59, 39.75], [1.1, 4.83, 38.04], [3.29, 6.04, 37.08], [1.1, 4.85, 35.17], [3.29, 6.05, 34.23], [3.29, 3.59, 32.51], [1.1, 4.85, 30.79], [3.29, 6.0, 29.92], [3.29, 1.16, 56.65], [1.1, 2.37, 56.04], [1.1, 7.3, 54.21], [3.29, 1.13, 52.51], [1.1, 2.34, 51.57], [3.29, 1.15, 49.67], [1.1, 2.36, 48.7], [1.1, 7.29, 46.99], [3.29, 1.13, 45.29], [1.1, 2.34, 44.32], [3.29, 1.15, 42.42], [1.1, 2.36, 41.46], [1.1, 7.29, 39.75], [3.29, 1.13, 38.04], [1.1, 2.34, 37.08], [3.29, 1.15, 35.17], [1.1, 2.36, 34.21], [1.1, 7.28, 32.52], [3.29, 1.11, 30.74], [1.1, 2.38, 29.84]], "largest_force_eV_per_A": 0.035}, "notes_on_the_results": {"warnings": ["The slab of MgB₄ carries a field, by which its levels are put 0.27 eV higher at the interface than in its middle. The values are less sure for that.", "Alone, the slab of MgB₄ has states deep in its gap, as a face that isn't fully reconstructed does. Its bare levels, the dipole and the work may therefore be far from a real surface's, and so may the line-up where the crystals hardly bond.", "In r²SCAN's narrower gaps the two crystals' bands overlap, so charge that passes between them may make the offsets too small.", "The joined cell has rearranged, moving an atom of Mg in MgB₄ by 1.8 Å, and another search could end elsewhere.", "Alone, the slab of MgB₄ has rearranged, moving an atom of Mg by 1.4 Å, much as in the joined cell. Its bare levels are that slab's, and the work is measured against it."], "why_null": "Values of bare_ionisation_energy_eV and bare_electron_affinity_eV that aren't known to be sound are left out."}, "run_times": ["structure search with the learned potential PET-MAD and D3 (120 atoms): 229 s on 16 vCPUs (AMD EPYC).", "r²SCAN+rVV10 potentials and edges of a bulk crystal in our DFT code, 2 runs (5 to 20 atoms): 4 s each on 16 vCPUs (AMD EPYC).", "HSE06 band edges of a bulk crystal in our DFT code, 2 runs (5 to 20 atoms): 6 to 9 s each on 16 vCPUs (AMD EPYC).", "r²SCAN+rVV10 relaxation of a slab in our DFT code, 3 runs (40 to 120 atoms): 32 to 401 s each on 16 vCPUs (AMD EPYC, Intel Xeon).", "r²SCAN+rVV10 single point of a slab in our DFT code, 3 runs (40 to 120 atoms): 31 to 270 s each on 16 vCPUs (AMD EPYC, Intel Xeon).", "HSE06 band edges of MgB₄, at listed points and over the zone, in our DFT code (20 atoms): 13 s on 16 vCPUs (AMD EPYC).", "HSE06 band edges of CaCd₂As₂, at listed points and over the zone, in our DFT code (5 atoms): 16 s on 16 vCPUs (AMD EPYC)."]}